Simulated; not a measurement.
{"material": "Fm-3m TbAs(100) on P4₂/nmc HfO₂(001)", "family": "metals on semiconductors and insulators", "design": {"substrate": "HfO2 P4_2/nmc", "film": "TbAs", "fit": 1}, "method": "One abrupt interface between two stoichiometric slabs in vacuum, at 0 K, with the film strained to the substrate. Each crystal was relaxed beforehand in r²SCAN+rVV10 in VASP. The learned potential PET-MAD ranked its faces and endings, and with D3 chose the arrangement, and but for a ferromagnet set the film's thinning and inner displacements and each slab's far face, which DFT holds as they are. r²SCAN+rVV10 in our DFT code (PAW, 480 eV, dipole correction) relaxed up to 6 Å on each side of the interface, and the same atoms of each slab alone, for up to three pairs of endings. The values are those of the pair with the highest work of separation less what its two cuts cost in the potential. Band edges are those of the unstrained bulk crystals in HSE06, plus any spin–orbit shift from r²SCAN in VASP, lined up by the atoms' potentials in each slab's middle, and followed to the interface along any field there.", "check_against_measurements": {"summary": "The barriers were compared with published measurements on 249 pairs, whatever face was measured and with a pair's two barriers related by its measured gap, and were 0.45 eV off for electrons and 0.53 for holes (root mean square), with the largest misses on wide gaps. Their differences between two substrates under one metal beat predicting none, though for electrons only narrowly without the gaps of over 5 eV, but those between two metals on one substrate didn't: they were 0.44 eV off against 0.38, though 70% of those measured at 0.2 eV or more had the right sign. The works were compared with those of 62 pairs, mostly from liquid drops on ceramics or glass and then raised by 28% (the median by which the solid metals' calculated surface energies exceed their liquids' measured surface tensions), and were 0.76 J/m² too high on average, most of all on nitrides, SiC and diamond, and their differences were worse than predicting none (1.04 against 0.54 J/m²). The dipole is unchecked. Where two metals' barriers were calculated to differ by 0.65 eV or more, the measured difference was typically a third of that, so a ranking of metals is the calculation's, and may not hold in real contacts. The 25 electron barriers that were calculated at 0.6 eV or less, with 1.5 eV or more for holes, were 0.5 eV too low on average. About a fifth of the library was added after this comparison: most of its magnets, ordered alloys and semimetals, every crystal of over 24 atoms, and those with Pr, Nd or a noble gas. Eleven electron barriers with those metals, seven of them Cr's, were then 0.77 eV off, or 0.43 without Cr on BN, which was 2.2 eV too low. Three more were stopped unfinished.", "properties": {"electron barrier": {"bar": "missed, with an error in a change of substrate of 0.63 eV, against a bar of 0.40 and 1.31 for predicting no change", "least_change_taken_as_resolved": "0.65 eV"}, "hole barrier": {"bar": "missed, with an error in a change of substrate of 0.80 eV, against a bar of 0.40 and 1.71 for predicting no change", "least_change_taken_as_resolved": "0.8 eV"}}, "failed": {"a barrier's change between two metals on one substrate": "an error of 0.44 eV, against a bar of 0.40 and 0.38 for predicting no change", "work of separation": "an error in a change of 1.04 J/m², against a bar of 0.45 and 0.54 for predicting no change"}}, "warnings": ["The 4f electrons of Tb are held in the core, as for a trivalent atom.", "Nothing tests whether the two crystals would react, or whether this interface could be grown. Other faces, endings or oxygen contents can give very different values."], "caution": "Some of these results are doubtful; see the notes after them.", "substrate": {"formula": "HfO2", "space_group": "P4_2/nmc", "lattice_lengths_A": [3.564, 3.564, 5.152], "face": "(001)", "cells_in_the_ending": 1, "outer_planes_before_relaxing": "O, Hf at 1.0 Å, O at 2.1 Å, O at 2.6 Å", "hse06_gap_eV": 6.3, "spin_orbit_coupling_included": true, "bare_ionisation_energy_eV": 9.07, "bare_electron_affinity_eV": 2.77}, "film": {"formula": "TbAs", "space_group": "Fm-3m", "lattice_lengths_A": [5.824, 5.824, 5.824], "face": "(100)", "cells_in_the_ending": 1, "outer_planes_before_relaxing": "TbAs, TbAs at 2.9 Å", "bare_work_function_eV": 4.05}, "fit": "4 cells of TbAs(100) on 5 of HfO₂(001), with [01-1] along [120], in 63.5 Å² and 137 atoms; the film is strained by −3.2% and −3.2% in the plane and +0.9% along its normal", "values": {"electron_barrier_eV": 1.27, "hole_barrier_eV": 5.03, "work_of_separation_J_per_m2": 0.82, "shortest_distance_across_A": 2.29, "interface_dipole_eV": 0.02}, "standard_errors": {}, "definitions": {"electron_barrier_eV": "The substrate's conduction edge less the Fermi level.", "hole_barrier_eV": "The Fermi level less the substrate's valence edge.", "work_of_separation_J_per_m2": "The energy to part the interface into two relaxed slabs, with the film still strained.", "shortest_distance_across_A": "The shortest distance between an atom of the substrate and one of the film.", "interface_dipole_eV": "How far joining raises the film's levels against the substrate's, from where a common vacuum level puts them."}, "search": ["the learned potential PET-MAD, with D3's dispersion, relaxed 32 placings, and has a work of separation of 0.97 J/m² for this one", "HfO₂ ends, before relaxing and in one cell of its face, in O, Hf at 1.0 Å, O at 2.1 Å, O at 2.6 Å", "TbAs ends, before relaxing and in one cell of its face, in TbAs, TbAs at 2.9 Å", "the potential has no spin, and was given Y in place of Tb"], "other_endings": [], "bonding": "shortest distance across 2.29 Å (Tb–O, the film's atom first); contacts within 1.17 times their covalent radii and 0.7 Å of both atoms' shortest: Tb–O 9.4 per nm² at 2.29–2.61 Å, As–Hf 6.3 per nm² at 2.94–3.14 Å", "structure": {"cell_A": [[3.564, 7.128, 0.0], [-7.128, 3.564, 0.0], [0.0, 0.0, 43.2]], "symbols": "O Hf O O Hf O O Hf O O Hf O O Hf O O Hf O O Hf O O Hf O O Hf O O Hf O O Hf O O Hf O O Hf O O Hf O O Hf O O Hf O O Hf O O Hf O O Hf O O Hf O O Hf O O Hf O O Hf O O Hf O O Hf O O Hf O O Hf O O Hf O O Hf O O Hf O O Hf O O Hf O O Hf O O Hf O O Hf O Tb As Tb As Tb As Tb As Tb As Tb As Tb As Tb As Tb As Tb As Tb As Tb As Tb As Tb As Tb As Tb As", "substrate_atoms": 105, "positions_from_the_learned_potential_A": [[-1.81, 3.57, 7.33], [-1.8, 5.35, 8.28], [-3.59, 5.36, 9.21], [-1.8, 3.57, 9.94], [-3.59, 3.56, 10.92], [-3.57, 5.35, 11.91], [-1.78, 3.56, 12.51], [-1.78, 5.35, 13.53], [-3.56, 5.35, 14.56], [-1.78, 3.56, 15.06], [-3.56, 3.56, 16.1], [-3.56, 5.35, 17.14], [-1.78, 3.56, 17.64], [-1.78, 5.35, 18.68], [-3.57, 5.43, 19.73], [-1.71, 3.64, 20.31], [-3.48, 3.6, 21.29], [-3.41, 5.37, 22.24], [-1.8, 3.66, 22.99], [-1.9, 5.4, 23.97], [-3.74, 5.3, 24.83], [-1.81, 7.14, 7.33], [-1.8, 8.92, 8.28], [-3.59, 8.92, 9.21], [-1.8, 7.14, 9.94], [-3.59, 7.13, 10.92], [-3.57, 8.91, 11.91], [-1.78, 7.13, 12.51], [-1.78, 8.91, 13.53], [-3.56, 8.91, 14.56], [-1.78, 7.13, 15.06], [-3.56, 7.13, 16.1], [-3.56, 8.91, 17.14], [-1.78, 7.13, 17.64], [-1.78, 8.91, 18.68], [-3.58, 9.01, 19.72], [-1.85, 7.25, 20.25], [-3.63, 7.1, 21.25], [-3.79, 8.99, 22.29], [-1.7, 7.06, 22.82], [-1.9, 8.93, 23.49], [-3.31, 8.85, 24.81], [-5.37, 3.57, 7.33], [-5.37, 5.35, 8.28], [-0.02, 1.79, 9.21], [-5.37, 3.57, 9.94], [3.54, 7.13, 10.92], [-0.0, 1.78, 11.91], [-5.34, 3.56, 12.51], [-5.35, 5.35, 13.53], [0.0, 1.78, 14.56], [-5.35, 3.56, 15.06], [0.0, 0.0, 16.1], [0.0, 1.78, 17.14], [-5.35, 3.56, 17.64], [-5.35, 5.35, 18.68], [0.02, 1.79, 19.76], [-5.26, 3.59, 20.22], [-7.04, 3.62, 21.15], [-0.19, 1.69, 22.37], [-5.38, 3.67, 22.78], [-5.69, 5.28, 24.04], [-0.27, 2.32, 24.86], [1.76, 3.57, 7.33], [1.76, 5.35, 8.28], [-0.02, 5.36, 9.21], [1.76, 3.57, 9.94], [-0.02, 3.56, 10.92], [-0.0, 5.35, 11.91], [-5.34, 7.13, 12.51], [1.78, 5.35, 13.53], [-0.0, 5.35, 14.56], [1.78, 3.56, 15.06], [0.0, 3.56, 16.1], [-0.0, 5.35, 17.14], [1.78, 3.56, 17.64], [1.78, 5.35, 18.68], [-0.02, 5.5, 19.72], [1.71, 3.63, 20.31], [0.0, 3.55, 21.46], [0.38, 5.45, 22.31], [-5.36, 6.96, 23.01], [1.79, 5.23, 24.07], [-0.08, 4.89, 24.77], [1.76, 7.14, 7.33], [-1.8, 1.79, 8.28], [-0.02, 8.92, 9.21], [1.76, 7.14, 9.94], [-0.02, 7.13, 10.92], [-0.0, 8.91, 11.91], [1.78, 7.13, 12.51], [-1.78, 1.78, 13.53], [-3.56, 1.78, 14.56], [1.78, 7.13, 15.06], [0.0, 7.13, 16.1], [-3.56, 1.78, 17.14], [1.78, 7.13, 17.64], [-1.78, 1.78, 18.68], [-3.54, 1.81, 19.75], [1.79, 7.22, 20.37], [-0.06, 7.11, 21.18], [-3.41, 1.74, 22.36], [1.64, 7.17, 24.57], [-2.17, 1.97, 24.21], [-0.57, 9.08, 24.89], [-1.04, 6.25, 35.7], [-3.71, 5.36, 35.87], [-3.71, 5.36, 32.89], [-1.04, 6.25, 32.86], [-1.05, 6.26, 29.92], [-1.93, 8.93, 29.94], [-3.71, 5.36, 27.1], [-1.13, 6.32, 27.06], [-2.82, 2.69, 35.7], [-1.93, 8.92, 35.87], [-1.93, 8.92, 32.89], [-2.82, 2.69, 32.86], [-2.8, 2.68, 29.94], [-3.71, 5.36, 30.01], [-1.95, 8.94, 26.79], [-2.71, 2.7, 27.09], [-4.61, 8.03, 35.7], [-0.15, 3.58, 35.87], [-0.15, 3.58, 32.89], [-4.61, 8.03, 32.86], [-4.62, 8.03, 29.93], [1.63, 7.14, 29.95], [-0.15, 3.62, 26.76], [-4.71, 8.01, 27.06], [-6.39, 4.47, 35.7], [1.63, 7.14, 35.87], [1.63, 7.14, 32.89], [-6.39, 4.47, 32.86], [-6.37, 4.47, 29.92], [-0.15, 3.58, 29.97], [1.64, 7.13, 27.05], [-6.31, 4.43, 27.07]], "relaxed_positions_A": [[-1.81, 3.57, 7.33], [-1.8, 5.35, 8.28], [-3.59, 5.36, 9.21], [-1.8, 3.57, 9.94], [-3.59, 3.56, 10.92], [-3.57, 5.35, 11.91], [-1.78, 3.56, 12.51], [-1.78, 5.35, 13.53], [-3.56, 5.35, 14.56], [-1.78, 3.56, 15.06], [-3.56, 3.56, 16.1], [-3.56, 5.35, 17.14], [-1.78, 3.56, 17.64], [-1.78, 5.35, 18.68], [-3.57, 5.39, 19.7], [-1.68, 3.6, 20.3], [-3.46, 3.61, 21.31], [-3.46, 5.38, 22.2], [-1.82, 3.69, 22.97], [-1.86, 5.43, 24.04], [-3.73, 5.32, 24.81], [-1.81, 7.14, 7.33], [-1.8, 8.92, 8.28], [-3.59, 8.92, 9.21], [-1.8, 7.14, 9.94], [-3.59, 7.13, 10.92], [-3.57, 8.91, 11.91], [-1.78, 7.13, 12.51], [-1.78, 8.91, 13.53], [-3.56, 8.91, 14.56], [-1.78, 7.13, 15.06], [-3.56, 7.13, 16.1], [-3.56, 8.91, 17.14], [-1.78, 7.13, 17.64], [-1.78, 8.91, 18.68], [-3.59, 8.97, 19.68], [-1.87, 7.23, 20.25], [-3.67, 7.11, 21.27], [-3.76, 8.98, 22.25], [-1.69, 7.03, 22.81], [-1.87, 8.92, 23.47], [-3.26, 8.75, 24.78], [-5.37, 3.57, 7.33], [-5.37, 5.35, 8.28], [-0.02, 1.79, 9.21], [-5.37, 3.57, 9.94], [3.54, 7.13, 10.92], [-0.0, 1.78, 11.91], [-5.34, 3.56, 12.51], [-5.35, 5.35, 13.53], [0.0, 1.78, 14.56], [-5.35, 3.56, 15.06], [0.0, 0.0, 16.1], [0.0, 1.78, 17.14], [-5.35, 3.56, 17.64], [-5.35, 5.35, 18.68], [0.02, 1.68, 19.69], [-5.25, 3.53, 20.22], [-7.04, 3.63, 21.16], [-0.21, 1.7, 22.34], [-5.39, 3.68, 22.77], [-5.65, 5.27, 24.07], [-0.24, 2.36, 24.81], [1.76, 3.57, 7.33], [1.76, 5.35, 8.28], [-0.02, 5.36, 9.21], [1.76, 3.57, 9.94], [-0.02, 3.56, 10.92], [-0.0, 5.35, 11.91], [-5.34, 7.13, 12.51], [1.78, 5.35, 13.53], [0.0, 5.35, 14.56], [1.78, 3.56, 15.06], [0.0, 3.56, 16.1], [0.0, 5.35, 17.14], [1.78, 3.56, 17.64], [1.78, 5.35, 18.68], [-0.02, 5.51, 19.68], [1.68, 3.58, 20.29], [0.01, 3.58, 21.54], [0.39, 5.46, 22.28], [-5.36, 6.97, 22.99], [1.84, 5.21, 24.13], [-0.04, 4.87, 24.75], [1.76, 7.14, 7.33], [-1.8, 1.79, 8.28], [-0.02, 8.92, 9.21], [1.76, 7.14, 9.94], [-0.02, 7.13, 10.92], [-0.0, 8.91, 11.91], [1.78, 7.13, 12.51], [-1.78, 1.78, 13.53], [-3.56, 1.78, 14.56], [1.78, 7.13, 15.06], [0.0, 7.13, 16.1], [-3.56, 1.78, 17.14], [1.78, 7.13, 17.64], [-1.78, 1.78, 18.68], [-3.54, 1.77, 19.7], [1.79, 7.18, 20.36], [-0.07, 7.11, 21.18], [-3.4, 1.74, 22.31], [1.69, 7.16, 24.5], [-2.13, 1.97, 24.21], [-0.55, 9.13, 24.83], [-1.03, 6.25, 35.69], [-3.7, 5.36, 35.86], [-3.7, 5.36, 32.88], [-1.03, 6.25, 32.85], [-1.04, 6.25, 29.91], [-1.92, 8.93, 29.92], [-3.7, 5.36, 27.1], [-1.11, 6.3, 26.96], [-2.81, 2.69, 35.69], [-1.92, 8.93, 35.86], [-1.92, 8.93, 32.88], [-2.81, 2.69, 32.85], [-2.8, 2.69, 29.94], [-3.7, 5.36, 29.97], [-1.92, 8.93, 26.79], [-2.69, 2.69, 27.01], [-4.59, 8.04, 35.69], [-0.14, 3.58, 35.86], [-0.14, 3.58, 32.88], [-4.59, 8.04, 32.85], [-4.61, 8.03, 29.93], [1.64, 7.14, 29.93], [-0.13, 3.6, 26.79], [-4.68, 8.03, 26.98], [-6.38, 4.47, 35.69], [1.64, 7.14, 35.86], [1.65, 7.14, 32.88], [-6.38, 4.47, 32.85], [-6.36, 4.47, 29.91], [-0.13, 3.58, 29.95], [1.65, 7.14, 27.11], [-6.3, 4.42, 26.97]], "largest_force_eV_per_A": 0.029}, "notes_on_the_results": {"known_limit": "The crystals have begun to react or mix, which the values include, where atoms have lost at least half of their shortest bonds to their own crystal and are bonded to the other: 1 O of HfO₂ (from Hf to Tb). Against measurements of liquid metals on crystals with a gap, this method's works of separation did worse than predicting no change. They are those of ideal, clean faces, and can be many times the measured ones, above all on diamond, SiC and nitrides. Where our DFT code holds a lanthanide's 4f shell in the core, it uses pslibrary's PAW files with an added f projector. That projector was set by agreement with VASP, so a repeat in VASP isn't wholly independent.", "warnings": ["The interface has rearranged, moving an atom of O in HfO₂ by 1.7 Å. The work includes that, and another search could end elsewhere."]}, "run_times": ["structure search with the learned potential PET-MAD and D3 (137 atoms): 432 s on 16 vCPUs (AMD EPYC).", "r²SCAN+rVV10 potentials and edges of a bulk crystal in our DFT code (6 atoms): 4 s on 16 vCPUs (AMD EPYC).", "HSE06 band edges of a bulk crystal in our DFT code (6 atoms): 7 s on 16 vCPUs (AMD EPYC).", "r²SCAN+rVV10 relaxation of a slab in our DFT code, 3 runs (32 to 137 atoms): 24 to 656 s each on 16 vCPUs (AMD EPYC, Intel Xeon).", "r²SCAN+rVV10 single point of a slab in our DFT code, 3 runs (32 to 137 atoms): 25 to 738 s each on 16 vCPUs (AMD EPYC)."]}